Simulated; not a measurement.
{"material": "P2₁/c Pd₇Se₂(001) on R-3m LiCoO₂(10-14)", "family": "metals on semiconductors and insulators", "design": {"substrate": "LiCoO2", "film": "Pd7Se2", "fit": 1}, "method": "One abrupt interface between two stoichiometric slabs in vacuum, at 0 K, with the film strained to the substrate. Indices are on the axes of each space group's standard setting. Each crystal was relaxed beforehand in r²SCAN+rVV10 in VASP. The learned potential PET-MAD ranked its faces and endings, and with D3 chose the arrangement, and but for magnetic metals and some other magnets set the film's thinning and inner displacements and each slab's far face, which DFT holds as they are. r²SCAN+rVV10 in our DFT code (PAW, 480 eV, dipole correction) relaxed up to 6 Å on each side of the interface, and the same atoms of each slab alone, for up to three pairs of endings. The values are those of the pair with the highest work of separation less the cost of its two cuts, which is the potential's less what the bare slabs gain in DFT. Band edges are those of the unstrained bulk crystals in HSE06, plus any spin–orbit shift from r²SCAN in VASP, lined up by the atoms' potentials in each slab's middle, and followed to the interface along any field there.", "check_against_measurements": {"summary": "The barriers were compared with published measurements on 249 pairs, whatever face was measured and with a pair's two barriers related by its measured gap, and were 0.45 eV off for electrons and 0.53 for holes (root mean square), with the largest misses on wide gaps. Their differences between two substrates under one metal beat predicting none, though for electrons only narrowly without the gaps of over 5 eV, but those between two metals on one substrate didn't: they were 0.44 eV off against 0.38, though 70% of those measured at 0.2 eV or more had the right sign. The works were compared with those of 62 pairs, mostly from liquid drops on ceramics or glass and then raised by 28% (the median by which the solid metals' calculated surface energies exceed their liquids' measured surface tensions), and were 0.76 J/m² too high on average, most of all on nitrides, SiC and diamond, and their differences were worse than predicting none (1.04 against 0.54 J/m²). The dipole is unchecked. Where two metals' barriers were calculated to differ by 0.65 eV or more, the measured difference was typically a third of that, so a ranking of metals is the calculation's, and may not hold in real contacts. The 25 electron barriers that were calculated at 0.6 eV or less, with 1.5 eV or more for holes, were 0.5 eV too low on average. About a fifth of the library was added after this comparison: most of its magnets, ordered alloys and semimetals, every crystal of over 24 atoms, and those with Pr, Nd or a noble gas. Eleven electron barriers with those metals, seven of them Cr's, were then 0.77 eV off, or 0.43 without Cr on BN, which was 2.2 eV too low. Three more were stopped unfinished.", "properties": {"electron barrier": {"bar": "missed, with an error in a change of substrate of 0.63 eV, against a bar of 0.40 and 1.31 for predicting no change", "least_change_taken_as_resolved": "0.65 eV"}, "hole barrier": {"bar": "missed, with an error in a change of substrate of 0.80 eV, against a bar of 0.40 and 1.71 for predicting no change", "least_change_taken_as_resolved": "0.8 eV"}}, "failed": {"a barrier's change between two metals on one substrate": "an error of 0.44 eV, against a bar of 0.40 and 0.38 for predicting no change", "work of separation": "an error in a change of 1.04 J/m², against a bar of 0.45 and 0.54 for predicting no change"}}, "known_limit": "Against measurements of liquid metals on crystals with a gap, this method's works of separation did worse than predicting no change. They are those of ideal, clean faces, and can be many times the measured ones, above all on diamond, SiC and nitrides. Our DFT code often warns that a k-mesh, which is shifted off Γ, lacks the crystal's symmetry. For 107 bulk crystals with that warning, the HSE06 gaps were within 0.1 eV of VASP's. Its effect on the slabs is untested.", "warnings": ["LiCoO₂ is taken to have no magnetic order, and so has no spin here, whether or not r²SCAN would give it a moment.", "Nothing tests how far the two crystals would react in time, or whether this interface could be grown. Other faces, endings or oxygen contents can give very different values."], "substrate": {"formula": "LiCoO2", "space_group": "R-3m", "lattice_lengths_A": [2.803, 2.803, 13.86], "face": "(10-14)", "cells_in_the_ending": 1, "outer_planes_before_relaxing": "LiCoO₂, LiCoO₂ at 2.1 Å", "on_the_relaxed_bare_face": "each element's outermost atom lies at a depth of 0.0 Å for O, 0.0 Å for Li and 0.1 Å for Co", "hse06_gap_eV": 4.25, "r2scan_rvv10_gap_without_spin_orbit_coupling_eV": 1.92, "spin_orbit_coupling_included": false, "bare_ionisation_energy_eV": 6.38, "bare_electron_affinity_eV": 2.13}, "film": {"formula": "Pd7Se2", "space_group": "P2_1/c", "lattice_lengths_A": [5.568, 5.364, 9.458], "face": "(001)", "cells_in_the_ending": 1, "outer_planes_before_relaxing": "Pd, Pd at 0.7 Å, PdSe at 1.3 Å, Pd at 2.0 Å", "on_the_relaxed_bare_face": "each element's outermost atom lies at a depth of 0.0 Å for Pd and 0.3 Å for Se", "note": "The lattice lengths are the unstrained crystal's, and the bare levels the strained film's.", "bare_work_function_eV": 4.72}, "fit": "1 cell of Pd₇Se₂(001) on 2 of LiCoO₂(10-14), with [010] along [1-210], in 31.6 Å² and 99 atoms; the film is strained by +4.5% and +1.3% in the plane and −3.5% along its normal", "values": {"electron_barrier_eV": 2.02, "hole_barrier_eV": 2.23, "work_of_separation_J_per_m2": 1.39, "shortest_distance_across_A": 2.07, "interface_dipole_eV": 0.57}, "standard_errors": {}, "definitions": {"electron_barrier_eV": "The substrate's conduction edge less the Fermi level.", "hole_barrier_eV": "The Fermi level less the substrate's valence edge.", "work_of_separation_J_per_m2": "The energy to part the interface into two relaxed slabs, with the film still strained.", "shortest_distance_across_A": "The shortest distance between an atom of the substrate and one of the film.", "interface_dipole_eV": "How far joining raises the film's levels against the substrate's, from where a common vacuum level puts them."}, "search": ["the learned potential PET-MAD, with D3's dispersion, relaxed 32 placings of 2 pairs of endings, and has a work of separation of 1.54 J/m² for this one", "LiCoO₂ ends, before relaxing and in one cell of its face, in LiCoO₂, LiCoO₂ at 2.1 Å", "Pd₇Se₂ ends, before relaxing and in one cell of its face, in Pd, Pd at 0.7 Å, PdSe at 1.3 Å, Pd at 2.0 Å"], "other_endings": ["in the same DFT with Pd₇Se₂ ending in Pd, PdSe at 0.6 Å, Pd at 1.3 Å, Pd at 2.1 Å, which ranks 0.24 J/m² behind: electron barrier 2.17 eV, hole barrier 2.08 eV, dipole +1.04 eV and work of separation 1.12 J/m², with a bare work function of 5.35 eV for Pd₇Se₂ and Pd–O nearest across (its joined cell's furthest atom, of Pd, moved 0.87 Å; less sure, for a rearranged bare slab and a slab that may have changed form)"], "bonding": "shortest distance across 2.07 Å (Pd–O, the film's atom first); contacts within 1.17 times their covalent radii and 0.7 Å of both atoms' shortest: Pd–O 6.3 per nm² at 2.07–2.23 Å, Pd–Co 9.5 per nm² at 2.56–2.92 Å, Pd–Li 6.3 per nm² at 2.67–2.73 Å", "structure": {"cell_A": [[5.606, 0.0, 0.0], [0.0, 5.641, 0.0], [0.0, 0.0, 44.8]], "symbols": "O Li Co O O Li Co O O Li Co O O Li Co O O Li Co O O Li Co O O Li Co O O Li Co O O Li Co O O Li Co O O Li Co O O Li Co O O Li Co O O Li Co O O Li Co O O Li Co O O Li Co O O Li Co O Pd Se Pd Pd Pd Pd Se Pd Pd Pd Se Pd Pd Pd Pd Se Pd Pd Pd Se Pd Pd Pd Pd Se Pd Pd", "substrate_atoms": 72, "positions_from_the_learned_potential_A": [[1.4, 1.71, 7.0], [0.0, 0.21, 7.0], [0.0, 2.95, 7.1], [1.4, 4.27, 7.12], [0.0, 3.08, 8.93], [1.4, 1.5, 9.01], [1.4, 4.37, 9.04], [2.8, 0.01, 9.13], [1.4, 4.44, 10.96], [0.0, 2.92, 11.04], [0.0, 0.1, 11.04], [1.4, 1.4, 11.12], [0.0, 0.2, 12.95], [1.4, 4.32, 13.03], [1.4, 1.5, 13.03], [2.8, 2.8, 13.1], [1.4, 1.59, 14.94], [0.0, 0.07, 15.02], [0.0, 2.89, 15.02], [1.4, 4.19, 15.09], [0.0, 2.98, 16.93], [1.4, 1.46, 17.0], [1.4, 4.28, 17.0], [2.8, 5.58, 17.08], [1.4, 4.37, 18.91], [5.61, 2.84, 18.98], [0.0, 0.03, 18.99], [1.4, 1.33, 19.06], [0.01, 0.12, 20.9], [1.41, 4.23, 21.01], [1.41, 1.42, 20.99], [2.81, 2.7, 21.11], [1.41, 1.48, 22.88], [0.06, 5.63, 22.95], [0.01, 2.8, 22.96], [1.41, 4.06, 23.13], [4.21, 1.71, 7.0], [2.8, 0.21, 7.0], [2.8, 2.95, 7.1], [4.21, 4.27, 7.12], [2.8, 3.08, 8.93], [4.2, 1.5, 9.01], [4.2, 4.37, 9.04], [0.0, 0.01, 9.13], [4.2, 4.44, 10.96], [2.8, 2.92, 11.04], [2.8, 0.1, 11.04], [4.2, 1.4, 11.12], [2.8, 0.2, 12.95], [4.2, 4.32, 13.03], [4.2, 1.5, 13.03], [5.61, 2.8, 13.1], [4.2, 1.59, 14.94], [2.8, 0.07, 15.02], [2.8, 2.89, 15.02], [4.2, 4.19, 15.09], [2.8, 2.98, 16.93], [4.2, 1.46, 17.0], [4.2, 4.28, 17.0], [5.61, 5.58, 17.08], [4.21, 4.37, 18.91], [2.8, 2.83, 18.97], [2.8, 0.03, 18.99], [4.2, 1.33, 19.07], [2.8, 0.12, 20.9], [4.19, 4.25, 20.99], [4.2, 1.41, 20.99], [5.6, 2.7, 21.08], [4.22, 1.49, 22.89], [2.77, 5.64, 23.03], [2.81, 2.79, 23.01], [4.2, 4.07, 23.0], [4.62, 1.39, 36.58], [3.53, 3.25, 37.8], [1.79, 2.21, 36.46], [5.39, 4.25, 36.61], [2.65, 5.02, 36.28], [3.77, 2.99, 34.67], [0.77, 0.44, 35.12], [0.95, 3.72, 34.22], [4.32, 0.04, 33.82], [1.92, 1.39, 33.1], [2.9, 3.81, 32.57], [4.96, 2.36, 32.37], [0.77, 4.89, 31.81], [3.57, 0.01, 31.0], [2.16, 2.54, 30.45], [0.11, 1.09, 30.24], [4.84, 3.49, 29.83], [1.63, 5.1, 29.18], [3.85, 1.19, 28.46], [3.11, 3.55, 27.9], [0.98, 2.14, 27.84], [5.22, 4.73, 27.42], [2.21, 5.45, 26.47], [3.52, 2.13, 25.77], [0.12, 0.95, 25.79], [1.07, 3.21, 25.26], [4.33, 4.62, 25.0]], "relaxed_positions_A": [[1.4, 1.71, 7.0], [0.0, 0.21, 7.0], [0.0, 2.95, 7.1], [1.4, 4.27, 7.12], [0.0, 3.08, 8.93], [1.4, 1.5, 9.01], [1.4, 4.37, 9.04], [2.8, 0.01, 9.13], [1.4, 4.44, 10.96], [0.0, 2.92, 11.04], [0.0, 0.1, 11.04], [1.4, 1.4, 11.12], [0.0, 0.2, 12.95], [1.4, 4.32, 13.03], [1.4, 1.5, 13.03], [2.8, 2.8, 13.1], [1.4, 1.59, 14.94], [0.0, 0.07, 15.02], [0.0, 2.89, 15.02], [1.4, 4.19, 15.09], [0.0, 2.98, 16.93], [1.4, 1.46, 17.0], [1.4, 4.28, 17.0], [2.8, 5.58, 17.08], [1.4, 4.37, 18.91], [5.6, 2.84, 18.98], [0.0, 0.03, 18.99], [1.4, 1.33, 19.06], [0.01, 0.12, 20.9], [1.41, 4.23, 20.98], [1.41, 1.42, 20.99], [2.8, 2.71, 21.11], [1.41, 1.48, 22.87], [0.05, 5.62, 22.94], [0.01, 2.79, 22.98], [1.41, 4.03, 23.17], [4.21, 1.71, 7.0], [2.8, 0.21, 7.0], [2.8, 2.95, 7.1], [4.21, 4.27, 7.12], [2.8, 3.08, 8.93], [4.2, 1.5, 9.01], [4.2, 4.37, 9.04], [0.0, 0.01, 9.13], [4.2, 4.44, 10.96], [2.8, 2.92, 11.04], [2.8, 0.1, 11.04], [4.2, 1.4, 11.12], [2.8, 0.2, 12.95], [4.2, 4.32, 13.03], [4.2, 1.5, 13.03], [5.61, 2.8, 13.1], [4.2, 1.59, 14.94], [2.8, 0.07, 15.02], [2.8, 2.89, 15.02], [4.2, 4.19, 15.09], [2.8, 2.98, 16.93], [4.2, 1.46, 17.0], [4.2, 4.28, 17.0], [5.61, 5.58, 17.08], [4.2, 4.37, 18.91], [2.81, 2.84, 18.97], [2.8, 0.03, 18.99], [4.2, 1.33, 19.06], [2.8, 0.12, 20.9], [4.2, 4.25, 20.99], [4.2, 1.42, 20.99], [5.61, 2.71, 21.08], [4.22, 1.48, 22.87], [2.76, 5.63, 23.02], [2.82, 2.78, 23.02], [4.2, 4.06, 23.03], [4.57, 1.46, 36.59], [3.49, 3.31, 37.81], [1.75, 2.28, 36.47], [5.35, 4.31, 36.62], [2.61, 5.08, 36.29], [3.73, 3.05, 34.67], [0.73, 0.5, 35.13], [0.91, 3.78, 34.23], [4.28, 0.1, 33.83], [1.88, 1.45, 33.11], [2.86, 3.87, 32.58], [4.92, 2.42, 32.37], [0.73, 4.96, 31.82], [3.53, 0.08, 31.01], [2.12, 2.6, 30.46], [0.07, 1.15, 30.25], [4.81, 3.55, 29.84], [1.61, 5.16, 29.19], [3.84, 1.25, 28.47], [3.09, 3.62, 27.92], [0.99, 2.23, 27.8], [5.22, 4.81, 27.43], [2.21, 5.48, 26.48], [3.54, 2.15, 25.78], [0.13, 0.99, 25.77], [1.1, 3.28, 25.24], [4.32, 4.62, 25.02]], "largest_force_eV_per_A": 0.016}, "run_times": ["structure search with the learned potential PET-MAD and D3 (99 atoms): 230 s on 16 vCPUs (AMD EPYC).", "r²SCAN+rVV10 potentials and edges of a bulk crystal in our DFT code (4 atoms): 6 s on 16 vCPUs (AMD EPYC).", "HSE06 band edges of a bulk crystal in our DFT code (4 atoms): 6 s on 16 vCPUs (AMD EPYC).", "r²SCAN+rVV10 relaxation of a slab in our DFT code, 5 runs (27 to 99 atoms): 46 to 269 s each on 16 vCPUs (AMD EPYC).", "r²SCAN+rVV10 single point of a slab in our DFT code, 5 runs (27 to 99 atoms): 31 to 285 s each on 16 vCPUs (AMD EPYC)."]}